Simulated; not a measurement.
{"material": "P4mm BaTiO₃(100) on F-43m ZnS(110)", "family": "junctions of semiconductors and insulators", "design": {"substrate": "ZnS", "film": "BaTiO3", "fit": 1}, "method": "One abrupt interface between two stoichiometric slabs in vacuum, at 0 K, with the film strained to the substrate. The bulk runs that line the slabs up are on that build too, but HSE06's edges are from an earlier one, and keep the places that they have there against the middle of r²SCAN+rVV10's gap. Indices are on the axes of each space group's standard setting. Each crystal was relaxed beforehand in r²SCAN+rVV10 in VASP. The learned potential PET-MAD ranked its faces and endings, and with D3 chose the arrangement, and but for magnetic metals and some other magnets set the film's thinning and inner displacements and each slab's far face, which DFT at first holds as they are. On earlier builds of our DFT code (PAW, 480 eV, dipole correction), r²SCAN+rVV10 first relaxed up to 6 Å on each side of the interface, and the same atoms of each slab alone, for up to three pairs of endings. The reported pair is the one that then had the highest work of separation less the cost of its two cuts, which is the potential's less what the bare slabs gain in DFT. Our DFT code's own optimiser moved every atom of the film, in the joined cell and alone, and the substrate's outer layers in the joined cell. The bare substrate stayed as it was. Band edges are those of the unstrained bulk crystals in HSE06, plus any spin–orbit shift, lined up by the atoms' potentials in each slab's middle, and followed to the interface along any field there. The spin–orbit shifts of ZnS and BaTiO₃ are from r²SCAN in VASP.", "check_against_measurements": {"summary": "The valence offsets were compared with published measurements on 103 pairs, whatever face was measured, and the conduction offsets on 40, many of them derived from measured gaps. They were 0.91 and 0.93 eV off (root mean square). Half of the valence offsets were within 0.38 eV, but 19 missed by over 1 eV, and the worst by 3.9 eV. Sorted afterwards, those with a face that is said to be made neutral by a partly filled plane, or with a warning of a field, did no better than predicting no change, and those with a gap of over 6 eV were about 1.2 eV off. The work and the dipole are unchecked. About a fifth of the library was added after this comparison: most of its magnets, ordered alloys and semimetals, every crystal of over 24 atoms, and those with Pr, Nd or a noble gas.", "properties": {"valence offset": {"bar": "missed, with a mean error in a change of 0.92 eV, against a bar of 0.35 and 1.76 for predicting no change", "least_change_taken_as_resolved": "0.95 eV"}, "conduction offset": {"bar": "missed, with a mean error in a change of 0.70 eV, against a bar of 0.35 and 1.42 for predicting no change", "least_change_taken_as_resolved": "0.95 eV"}}}, "known_limit": "Our DFT code often warns that a k-mesh, which is shifted off Γ, lacks the crystal's symmetry. For 107 bulk crystals with that warning, the HSE06 gaps were within 0.1 eV of VASP's. Its effect on the slabs is untested.", "warnings": ["Nothing tests how far the two crystals would react in time, or whether this interface could be grown. Other faces, endings or oxygen contents can give very different values."], "caution": "Some of these results are doubtful; see the notes after them.", "substrate": {"formula": "ZnS", "space_group": "F-43m", "lattice_lengths_A": [5.37, 5.37, 5.37], "face": "(110)", "cells_in_the_ending": 1, "outer_planes_before_relaxing": "ZnS, ZnS at 1.9 Å", "on_the_relaxed_bare_face": "each element's outermost atom lies at a depth of 0.0 Å for S and 0.6 Å for Zn", "hse06_gap_eV": 3.4, "r2scan_rvv10_gap_without_spin_orbit_coupling_eV": 2.71, "spin_orbit_coupling_included": true, "bare_ionisation_energy_eV": 6.79, "bare_electron_affinity_eV": 3.39}, "film": {"formula": "BaTiO3", "space_group": "P4mm", "lattice_lengths_A": [3.976, 3.976, 4.038], "face": "(100)", "cells_in_the_ending": 1, "outer_planes_before_relaxing": "TiO₂, BaO at 2.0 Å", "on_the_relaxed_bare_face": "each element's outermost atom lies at a depth of 0.0 Å for O, 0.2 Å for Ti and 2.1 Å for Ba", "note": "The lattice lengths are the unstrained crystal's, and the bare levels the strained film's.", "hse06_gap_eV": 3.28, "r2scan_rvv10_gap_without_spin_orbit_coupling_eV": 2.21, "spin_orbit_coupling_included": true, "bare_ionisation_energy_eV": 7.47, "bare_electron_affinity_eV": 4.19}, "fit": "4 cells of BaTiO₃(100) on 3 of ZnS(110), with [010] along [1-10], in 61.2 Å² and 160 atoms; the film is strained by −0.2% and −4.5% in the plane, and started at +4.4% along its normal", "values": {"valence_offset_eV": -1.32, "conduction_offset_eV": -1.44, "work_of_separation_J_per_m2": 0.75, "shortest_distance_across_A": 2.03, "interface_dipole_eV": -0.64, "alignment": "staggered (type II), with the lower conduction edge in BaTiO₃ and the higher valence edge in ZnS"}, "standard_errors": {}, "definitions": {"valence_offset_eV": "The film's valence edge less the substrate's.", "conduction_offset_eV": "The film's conduction edge less the substrate's.", "work_of_separation_J_per_m2": "The energy to part the interface into two relaxed slabs, with the film still strained.", "shortest_distance_across_A": "The shortest distance between an atom of the substrate and one of the film.", "interface_dipole_eV": "How far joining raises the film's levels against the substrate's, from where a common vacuum level puts them."}, "search": ["the learned potential PET-MAD, with D3's dispersion, relaxed 32 placings of 2 pairs of endings, and has a work of separation of 0.80 J/m² for this one", "ZnS ends, before relaxing and in one cell of its face, in ZnS, ZnS at 1.9 Å", "BaTiO₃ ends, before relaxing and in one cell of its face, in TiO₂, BaO at 2.0 Å"], "other_endings": ["ranked 0.21 J/m² behind, while the films were nearly rigid, was the pair with BaTiO₃ ending in BaO, TiO₂ at 2.0 Å", "only the first pair of endings had its film freed, so the others' values aren't given"], "bonding": "shortest distance across 2.03 Å (O–Zn, the film's atom first); contacts within 1.17 times their covalent radii and 0.7 Å of both atoms' shortest: O–Zn 4.9 per nm² at 2.03–2.18 Å, Ti–S 4.9 per nm² at 2.41–2.60 Å", "structure": {"cell_A": [[3.798, 0.0, 0.0], [0.0, 16.111, 0.0], [0.0, 0.0, 51.2]], "symbols": "Zn S Zn S Zn S Zn S Zn S Zn S Zn S Zn S Zn S Zn S Zn S Zn S Zn S Zn S Zn S Zn S Zn S Zn S Zn S Zn S Zn S Zn S Zn S Zn S Zn S Zn S Zn S Zn S Zn S Zn S Ba O Ti O O Ba O Ti O O Ba O Ti O O Ba O Ti O O Ba O Ti O O Ba O Ti O O Ba O Ti O O Ba O Ti O O Ba O Ti O O Ba O Ti O O Ba O Ti O O Ba O Ti O O Ba O Ti O O Ba O Ti O O Ba O Ti O O Ba O Ti O O Ba O Ti O O Ba O Ti O O Ba O Ti O O Ba O Ti O O", "substrate_atoms": 60, "positions_from_the_learned_potential_A": [[1.9, 3.07, 7.24], [3.8, 4.12, 6.68], [0.0, 16.11, 8.62], [1.9, 1.34, 8.72], [1.9, 2.7, 10.62], [0.0, 4.05, 10.58], [3.8, 5.37, 12.5], [1.9, 1.34, 12.5], [1.9, 2.69, 14.39], [3.8, 4.03, 14.39], [0.0, 0.0, 16.29], [1.9, 1.34, 16.29], [1.9, 2.69, 18.19], [0.0, 4.03, 18.19], [0.0, 16.06, 20.18], [1.9, 1.28, 20.0], [1.88, 2.61, 21.89], [3.77, 3.9, 21.92], [3.57, 16.1, 24.23], [1.72, 1.24, 23.65], [1.9, 8.44, 7.24], [3.8, 9.49, 6.68], [0.0, 5.37, 8.62], [1.9, 6.71, 8.72], [1.9, 8.07, 10.62], [0.0, 9.42, 10.58], [3.8, 10.74, 12.5], [1.9, 6.71, 12.5], [1.9, 8.06, 14.39], [3.8, 9.4, 14.39], [0.0, 5.37, 16.29], [1.9, 6.71, 16.29], [1.9, 8.06, 18.19], [0.0, 9.4, 18.19], [3.79, 5.38, 20.13], [1.89, 6.73, 20.07], [1.93, 8.13, 21.97], [0.04, 9.45, 22.08], [0.07, 5.33, 23.72], [1.96, 6.52, 23.59], [1.9, 13.81, 7.24], [3.8, 14.86, 6.68], [0.0, 10.74, 8.62], [1.9, 12.08, 8.72], [1.9, 13.44, 10.62], [0.0, 14.79, 10.58], [3.8, 16.11, 12.5], [1.9, 12.08, 12.5], [1.9, 13.43, 14.39], [3.8, 14.77, 14.39], [0.0, 10.74, 16.29], [1.9, 12.08, 16.29], [1.9, 13.43, 18.19], [0.0, 14.77, 18.19], [0.0, 10.73, 20.15], [1.9, 12.07, 20.05], [1.89, 13.48, 21.91], [3.79, 14.77, 22.08], [0.12, 10.94, 24.0], [2.01, 12.22, 23.8], [0.12, 15.78, 44.52], [2.02, 1.66, 44.52], [2.02, 1.71, 42.63], [2.03, 3.64, 42.6], [0.13, 1.62, 42.54], [0.13, 15.78, 40.5], [2.03, 1.65, 40.47], [2.03, 1.73, 38.58], [2.03, 3.57, 38.44], [0.13, 1.57, 38.38], [0.13, 15.77, 36.43], [2.03, 1.63, 36.27], [2.03, 1.73, 34.43], [2.03, 3.57, 34.29], [0.13, 1.57, 34.22], [0.13, 15.77, 32.28], [2.03, 1.63, 32.12], [2.01, 1.71, 30.21], [2.02, 3.59, 30.15], [0.12, 1.57, 30.08], [0.12, 15.76, 27.97], [1.99, 1.63, 28.0], [1.99, 1.9, 26.04], [2.0, 3.65, 26.01], [0.07, 1.51, 26.03], [0.12, 3.7, 44.52], [2.02, 5.68, 44.52], [2.02, 5.74, 42.63], [2.03, 7.67, 42.6], [0.13, 5.65, 42.54], [0.13, 3.7, 40.5], [2.03, 5.68, 40.47], [2.03, 5.76, 38.58], [2.03, 7.6, 38.44], [0.13, 5.59, 38.38], [0.13, 3.68, 36.43], [2.03, 5.66, 36.27], [2.03, 5.76, 34.43], [2.03, 7.6, 34.29], [0.13, 5.59, 34.22], [0.13, 3.68, 32.28], [2.03, 5.66, 32.12], [2.02, 5.71, 30.27], [2.03, 7.57, 30.19], [0.12, 5.58, 30.08], [0.11, 3.66, 28.08], [2.01, 5.63, 28.0], [2.01, 5.88, 26.15], [2.03, 7.67, 26.32], [0.1, 5.57, 25.85], [0.12, 7.72, 44.52], [2.02, 9.71, 44.52], [2.02, 9.77, 42.63], [2.03, 11.69, 42.6], [0.13, 9.68, 42.54], [0.13, 7.72, 40.5], [2.03, 9.7, 40.47], [2.03, 9.79, 38.58], [2.03, 11.63, 38.44], [0.13, 9.62, 38.38], [0.13, 7.71, 36.43], [2.03, 9.69, 36.27], [2.03, 9.79, 34.43], [2.03, 11.63, 34.29], [0.13, 9.62, 34.22], [0.13, 7.71, 32.28], [2.03, 9.69, 32.12], [2.03, 9.78, 30.27], [2.04, 11.61, 30.18], [0.13, 9.59, 30.12], [0.13, 7.66, 28.23], [2.03, 9.6, 28.1], [2.04, 9.73, 26.27], [2.08, 11.51, 26.4], [0.15, 9.72, 25.65], [0.12, 11.75, 44.52], [2.02, 13.74, 44.52], [2.02, 13.79, 42.63], [2.03, 15.72, 42.6], [0.13, 13.71, 42.54], [0.13, 11.75, 40.5], [2.03, 13.73, 40.47], [2.03, 13.82, 38.58], [2.03, 15.65, 38.44], [0.13, 13.65, 38.38], [0.13, 11.74, 36.43], [2.03, 13.71, 36.27], [2.03, 13.82, 34.43], [2.03, 15.65, 34.29], [0.13, 13.65, 34.22], [0.13, 11.74, 32.28], [2.03, 13.71, 32.12], [2.03, 13.86, 30.21], [2.03, 15.69, 30.14], [0.14, 13.66, 30.13], [0.15, 11.77, 28.21], [2.06, 13.75, 28.07], [2.04, 13.6, 26.1], [2.24, 15.37, 25.67], [0.21, 13.46, 26.07]], "relaxed_positions_A": [[1.9, 3.07, 7.24], [3.8, 4.12, 6.68], [0.0, 16.11, 8.62], [1.9, 1.34, 8.72], [1.9, 2.7, 10.62], [0.0, 4.05, 10.58], [3.8, 5.37, 12.5], [1.9, 1.34, 12.5], [1.9, 2.69, 14.39], [3.8, 4.03, 14.39], [0.0, 0.0, 16.29], [1.9, 1.34, 16.29], [1.9, 2.69, 18.19], [0.0, 4.03, 18.19], [-0.0, 16.08, 20.12], [1.9, 1.3, 20.04], [1.88, 2.64, 21.91], [3.78, 3.94, 21.96], [3.47, 15.98, 24.09], [1.65, 1.26, 23.72], [1.9, 8.44, 7.24], [3.8, 9.49, 6.68], [0.0, 5.37, 8.62], [1.9, 6.71, 8.72], [1.9, 8.07, 10.62], [0.0, 9.42, 10.58], [3.8, 10.74, 12.5], [1.9, 6.71, 12.5], [1.9, 8.06, 14.39], [3.8, 9.4, 14.39], [0.0, 5.37, 16.29], [1.9, 6.71, 16.29], [1.9, 8.06, 18.19], [0.0, 9.4, 18.19], [3.79, 5.37, 20.11], [1.9, 6.72, 20.08], [1.95, 8.12, 21.93], [0.06, 9.45, 22.06], [0.09, 5.41, 23.73], [1.98, 6.61, 23.65], [1.9, 13.81, 7.24], [3.8, 14.86, 6.68], [0.0, 10.74, 8.62], [1.9, 12.08, 8.72], [1.9, 13.44, 10.62], [0.0, 14.79, 10.58], [3.8, 16.11, 12.5], [1.9, 12.08, 12.5], [1.9, 13.43, 14.39], [3.8, 14.77, 14.39], [0.0, 10.74, 16.29], [1.9, 12.08, 16.29], [1.9, 13.43, 18.19], [0.0, 14.77, 18.19], [0.0, 10.73, 20.11], [1.9, 12.07, 20.06], [1.89, 13.46, 21.89], [3.78, 14.77, 22.05], [0.15, 10.83, 23.99], [2.03, 12.18, 23.8], [0.17, 15.78, 44.63], [2.07, 1.66, 44.66], [2.07, 1.69, 42.63], [2.07, 3.66, 42.7], [0.17, 1.64, 42.7], [0.17, 15.78, 40.56], [2.07, 1.66, 40.71], [2.07, 1.73, 38.45], [2.07, 3.61, 38.54], [0.17, 1.6, 38.62], [0.17, 15.78, 36.45], [2.06, 1.64, 36.6], [2.06, 1.72, 34.28], [2.06, 3.59, 34.39], [0.16, 1.59, 34.48], [0.17, 15.8, 32.26], [2.06, 1.63, 32.44], [2.04, 1.7, 29.99], [2.05, 3.57, 30.17], [0.15, 1.58, 30.23], [0.17, 15.69, 27.89], [2.01, 1.63, 28.13], [2.01, 1.97, 26.0], [2.02, 3.68, 26.03], [0.08, 1.61, 26.19], [0.17, 3.57, 44.63], [2.07, 5.68, 44.64], [2.07, 5.68, 42.79], [2.07, 7.64, 42.7], [0.17, 5.65, 42.63], [0.17, 3.65, 40.58], [2.07, 5.67, 40.51], [2.07, 5.74, 38.66], [2.07, 7.61, 38.53], [0.17, 5.61, 38.45], [0.17, 3.67, 36.45], [2.06, 5.65, 36.36], [2.06, 5.73, 34.52], [2.07, 7.6, 34.39], [0.16, 5.59, 34.29], [0.16, 3.64, 32.27], [2.06, 5.62, 32.2], [2.06, 5.73, 30.39], [2.06, 7.59, 30.3], [0.16, 5.59, 30.15], [0.13, 3.78, 28.08], [2.04, 5.68, 28.01], [2.05, 5.98, 26.17], [2.08, 7.77, 26.38], [0.13, 5.64, 25.9], [0.17, 7.71, 44.6], [2.07, 9.69, 44.64], [2.07, 9.78, 42.78], [2.07, 11.65, 42.7], [0.17, 9.65, 42.63], [0.17, 7.71, 40.62], [2.07, 9.69, 40.53], [2.07, 9.78, 38.67], [2.07, 11.64, 38.56], [0.17, 9.63, 38.48], [0.17, 7.71, 36.52], [2.07, 9.69, 36.39], [2.07, 9.79, 34.55], [2.07, 11.65, 34.43], [0.17, 9.64, 34.35], [0.17, 7.7, 32.42], [2.07, 9.69, 32.29], [2.07, 9.79, 30.46], [2.08, 11.65, 30.34], [0.17, 9.63, 30.25], [0.17, 7.69, 28.35], [2.07, 9.65, 28.18], [2.08, 9.74, 26.37], [2.16, 11.57, 26.5], [0.21, 9.78, 25.73], [0.17, 11.86, 44.63], [2.07, 13.72, 44.65], [2.07, 13.83, 42.64], [2.07, 15.73, 42.7], [0.17, 13.69, 42.7], [0.17, 11.78, 40.61], [2.07, 13.73, 40.71], [2.07, 13.84, 38.47], [2.07, 15.7, 38.57], [0.17, 13.67, 38.64], [0.17, 11.76, 36.51], [2.07, 13.74, 36.62], [2.07, 13.85, 34.31], [2.07, 15.7, 34.44], [0.17, 13.68, 34.52], [0.17, 11.78, 32.4], [2.07, 13.77, 32.47], [2.08, 13.87, 30.14], [2.07, 15.72, 30.22], [0.18, 13.69, 30.37], [0.21, 11.74, 28.33], [2.1, 13.75, 28.32], [2.06, 13.45, 25.94], [2.34, 15.26, 25.64], [0.3, 13.47, 26.25]], "largest_force_eV_per_A": 0.032}, "notes_on_the_results": {"warnings": ["In the slab of BaTiO₃, the elements' potentials have shifted from the bulk's by amounts that differ by 0.38 eV, and their mean places its edges.", "The film is thin, and has vacuum above it, so one under an electrode could keep more polarisation. Where the cell is wide enough, it may have lost its field by splitting into columns that are polarised in opposite directions, in a pattern that depends on the cell and can differ between the joined cell and the film alone. The comparison with measurements had nearly rigid films, and doesn't test a freed one.", "The pairs of endings were ranked with nearly rigid films, and another could come first if its film were freed too. The standard errors don't allow for that, or for a tie."]}, "run_times": ["structure search with the learned potential PET-MAD and D3 (160 atoms): 386 s on 16 vCPUs (AMD EPYC).", "r²SCAN+rVV10 potentials and edges of a bulk crystal in our DFT code, 2 runs (2 to 5 atoms): 4 to 7 s each on 16 vCPUs (AMD EPYC, Intel Xeon).", "HSE06 band edges of a bulk crystal in our DFT code, 2 runs (2 to 5 atoms): 9 to 14 s each on 16 vCPUs (Intel Xeon).", "r²SCAN+rVV10 relaxation of a slab in our DFT code, 2 runs (100 to 160 atoms): 896 to 3,628 s each on 16 vCPUs (AMD EPYC).", "r²SCAN+rVV10 single point of a slab in our DFT code, 2 runs (100 to 160 atoms): 269 to 1,492 s each on 16 vCPUs (AMD EPYC).", "r²SCAN+rVV10 relaxation of a slab in our DFT code, 3 runs (60 to 160 atoms): 37 to 579 s each on 16 vCPUs (AMD EPYC).", "r²SCAN+rVV10 single point of a slab in our DFT code, 3 runs (60 to 160 atoms): 64 to 362 s each on 16 vCPUs (AMD EPYC, Intel Xeon).", "r²SCAN+rVV10 single point of a slab in our DFT code, 2 runs (160 atoms): 302 to 361 s each on 16 vCPUs (Intel Xeon).", "r²SCAN+rVV10 single point of a slab in our DFT code, 3 runs (60 to 100 atoms): 93 to 173 s each on 8 vCPUs (AMD EPYC, Intel Xeon).", "potentials and band edges of a bulk crystal in our DFT code, in r²SCAN+rVV10, 2 runs (2 to 5 atoms): 5 to 9 s each on 16 vCPUs (AMD EPYC).", "r²SCAN+rVV10 relaxation of a slab in our DFT code, by its own optimiser, 2 runs (100 to 160 atoms): 469 to 547 s each on 32 vCPUs (Intel Xeon).", "HSE06 band edges of ZnS, at listed points and over the zone, in our DFT code (2 atoms): 8 s on 16 vCPUs (AMD EPYC).", "HSE06 band edges of BaTiO₃, at listed points and over the zone, in our DFT code (5 atoms): 11 s on 16 vCPUs (AMD EPYC)."]}